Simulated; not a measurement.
{"property": "segregation of a dopant, solute or vacancy to a planar fault", "host": "ZnTe", "host_structure": "zinc-blende", "fault": "coherent twin boundary on (1 1 1)", "guest": "Sb on a site of Te, at a charge of −1", "series": ["Guests on sites of Te at the coherent twin boundary on (1 1 1) in zinc-blende ZnTe"], "definition": "A segregation energy is that of the cell with the guest at a site, less that with it at the reference, 8.4 Å from the fault's middle. A negative one means that the fault binds the guest. The twin is a rotated one, which keeps the crystal's polarity. The cell has a uniform background of opposite charge, and no free carriers. The record is for this charge alone, which needn't be the stable one. The fault is polar: in r²SCAN an electron's potential energy steps by −0.009 eV across it, as the height rises towards the cation face. So a negative guest lies 0.009 eV higher anywhere below the fault, until free carriers screen the step. Its energies are shifted to count from the crystal on the other side, with the repeated cell's own field taken out. Every method takes r²SCAN's step, so they agree more than they otherwise would.", "method": "r²SCAN, with plane waves and PAW, in a fixed periodic cell of 240 sites, in which the faults lie 18 Å apart and the guest 15.0 Å from its images. The learned potential PET-MAD, which knows no charge, relaxed 20 starts, with the guest or its neighbours pushed off each site. r²SCAN relaxed every atom, from each ideal site, shaken and without symmetry. The plane waves faded out smoothly about a cutoff of 360 eV, with Gaussian smearing of 0.01 eV, and energies are taken to zero width. The k-mesh was 2×2×1, shifted off Γ. The DFT code's search for lower electronic states ran on each final structure, and included magnetic ones. HSE06 and PBEsol repeated the main sites as single points on r²SCAN's structures, at 300 and 300 eV. The structures were scaled by 0.992 for PBEsol, which brings the pure host to that functional's own volume. There is no spin–orbit coupling, and no vibration or temperature. Neighbours are listed out to 3.23 Å, or to 1.22 times the nearest one's distance if that is more.", "known_errors": "No segregation energy has been checked against a measurement. Wider or longer cells moved ten guests' energies by 0.003 eV (3%) on average, and at most by 0.019. A search with about three times the starts, and harder shakes, changed one of 32 cases drawn at random by over 0.01 eV: an interstitial H, by 0.08. None of those guests had a lone pair.", "segregation_energy_on_the_site_nearest_the_fault's_middle_eV": {"r2SCAN": 0.013, "HSE06": 0.011, "PBEsol": 0.012}, "agreement": "The methods agree on the sign. They span 0.002, or 17% of their mean size.", "lowest_site_near_the_fault": {"height_ang": 4.86, "segregation_energy_eV": {"r2SCAN": 0.0, "HSE06": 0.0, "PBEsol": 0.0}}, "sites": [{"height_ang": 1.33, "segregation_energy_eV": {"r2SCAN": 0.013, "HSE06": 0.011, "PBEsol": 0.012}, "r2SCAN": {"without_the_guest": {"stacking": "hexagonal", "neighbours_ang": "3 Zn at 2.649, 1 Zn at 2.657", "bader_charge_e": -0.61}, "neighbours_ang": "3 Zn at 2.552, 1 Zn at 2.559", "move_off_the_site_ang": 0.0, "bader_charge_e": -0.48, "gap_on_a_mesh_that_misses_the_band_edges_eV": 2.08}}, {"height_ang": -2.22, "segregation_energy_eV": {"r2SCAN": 0.014, "HSE06": 0.013, "PBEsol": 0.015}, "r2SCAN": {"without_the_guest": {"stacking": "cubic", "neighbours_ang": "4 Zn at 2.648", "bader_charge_e": -0.61}, "neighbours_ang": "4 Zn at 2.551", "move_off_the_site_ang": 0.0, "bader_charge_e": -0.48, "gap_on_a_mesh_that_misses_the_band_edges_eV": 2.07}}, {"height_ang": 4.86, "segregation_energy_eV": {"r2SCAN": 0.0, "HSE06": 0.0, "PBEsol": 0.0}, "r2SCAN": {"without_the_guest": {"stacking": "cubic", "neighbours_ang": "4 Zn at 2.647", "bader_charge_e": -0.61}, "neighbours_ang": "4 Zn at 2.550", "move_off_the_site_ang": 0.0, "bader_charge_e": -0.48, "gap_on_a_mesh_that_misses_the_band_edges_eV": 2.09}}, {"height_ang": -5.75, "segregation_energy_eV": {"r2SCAN": 0.009}, "r2SCAN": {"without_the_guest": {"stacking": "cubic", "neighbours_ang": "4 Zn at 2.648", "bader_charge_e": -0.61}, "neighbours_ang": "4 Zn at 2.550", "move_off_the_site_ang": 0.0, "bader_charge_e": -0.48, "gap_on_a_mesh_that_misses_the_band_edges_eV": 2.09}}, {"height_ang": 8.39, "role": "the reference", "stands_at_eV": 0.0, "r2SCAN": {"without_the_guest": {"stacking": "cubic", "neighbours_ang": "4 Zn at 2.648", "bader_charge_e": -0.61}, "neighbours_ang": "4 Zn at 2.551", "move_off_the_site_ang": 0.0, "bader_charge_e": -0.48, "gap_on_a_mesh_that_misses_the_band_edges_eV": 2.09}}], "clean_fault_r2SCAN": {"energy_mJ_per_m2": 10.8, "expansion_along_the_normal_ang": 0.017, "volume_for_each_site_ang3": 28.6}, "perfect_crystal_r2SCAN": {"space_group": "F-43m (216)", "unstrained_cell_to_which_the_indices_refer": {"a_ang": 6.114, "b_ang": 6.114, "c_ang": 6.114, "alpha": 90.0, "beta": 90.0, "gamma": 90.0}, "bulk_modulus_at_fixed_shape_and_sites_GPa": 50, "unstrained_gap_eV": 1.8}, "structures_r2SCAN": {"about": "The atoms are those nearest the guest, in Å from it, with z along the fault's normal.", "cell_ang": [[12.97, -7.488, 0.0], [0.0, 14.977, 0.0], [0.0, 0.0, 35.335]], "at_a_height_of_1.33_ang": ["Sb 0.000 0.000 0.000", "Zn 2.084 1.203 0.852", "Zn -0.001 -2.406 0.853", "Zn -2.083 1.204 0.853", "Zn 0.000 0.001 -2.559", "Te 2.176 3.743 0.005", "Te -2.153 -3.756 0.005", "Te 2.153 -3.755 0.005", "Te -4.329 0.014 0.005", "Te 4.330 0.014 0.005", "Te -2.176 3.743 0.005", "Te 2.175 1.256 3.531", "Te 0.001 -2.510 3.532", "Te -2.174 1.256 3.532", "Te 0.000 -2.489 -3.561", "Te 2.156 1.245 -3.560", "Te -2.156 1.246 -3.561"], "at_the_reference": ["Sb 0.000 0.000 0.000", "Zn -0.001 -0.001 -2.551", "Zn 2.085 1.203 0.843", "Zn -0.001 -2.406 0.845", "Zn -2.084 1.204 0.845", "Te 2.155 -3.753 0.006", "Te -4.328 0.011 0.006", "Te 2.174 1.256 3.526", "Te 2.174 3.744 0.006", "Te -2.156 -3.754 0.006", "Te 4.330 0.010 0.006", "Te 0.000 -2.511 3.528", "Te 0.001 2.490 -3.543", "Te -2.175 1.255 3.527", "Te -2.174 3.744 0.006", "Te -2.157 -1.245 -3.543", "Te 2.157 -1.244 -3.543"]}, "run_times": ["r²SCAN relaxation of the perfect crystal, in the DFT code (2 atoms): 9 s on 8 vCPUs (AMD EPYC).", "r²SCAN relaxation of a fault, with single points of it and of the perfect crystal, in the DFT code, 2 runs (20 to 40 atoms): 104 to 826 s each on 16 vCPUs (Intel Xeon).", "a search of a guest's sites and forms on the learned potential PET-MAD (240 atoms): 141 s on 16 vCPUs (AMD EPYC).", "r²SCAN runs of the wide cell without a guest, in the DFT code, 2 runs (240 atoms): 98 to 395 s each on 16 vCPUs (AMD EPYC, Intel Xeon).", "r²SCAN relaxation and single point of a guest at one site, in the DFT code, 5 runs (240 atoms): 814 to 2,419 s each on 16 vCPUs (AMD EPYC, Intel Xeon, Intel Xeon 6975P-C).", "HSE06 single points on r²SCAN's structures, in the DFT code (240 atoms): 150 s on one H100.", "PBEsol search for the perfect crystal's volume, in the DFT code (2 atoms): 5 s on 8 vCPUs (AMD EPYC).", "PBEsol single points on r²SCAN's structures, in the DFT code, 4 runs (240 atoms): 305 to 539 s each on 16 vCPUs (Intel Xeon, Intel Xeon 6975P-C)."]}